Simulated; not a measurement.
{"formula": "Ra2CuO2Br", "space_group": "R-3m", "property": "Bader charges", "method": {"name": "r²SCAN+rVV10, with Bader's analysis of the density", "program": "our DFT code", "known_error": "In our tests on over 100 crystals, our DFT code's and VASP's mean charges of an element differed by 0.01 e in the median, and by about 0.3 e at most, in perchlorates, where our DFT code's match a calculation with all the electrons."}, "notes": ["A Bader charge is not an oxidation state: in a salt it's usually smaller, and in an alloy it also counts how the atoms share the space.", "Our own script averages the atoms' charges, and gives any maximum of the density on a bond between two like atoms of a non-metal or metalloid to those atoms.", "The values leave out spin–orbit coupling.", "The remaining notes are on the crystal's structure and ground state.", "Nearly all the compounds of Ra from which the hull is built are copies of like elements' compounds, so a missing competing phase is likelier than usual.", "r²SCAN+rVV10 puts Cu's and Ag's filled d levels too high, so such a compound's gap is typically 0.8 to 1.5 eV too narrow, and can close."], "values": {"mean_charges_e": {"Ra": 1.57, "Cu": 0.41, "O": -1.36, "Br": -0.82}, "mean_basin_volumes_Å3": {"Ra": 31.9, "Cu": 26.1, "O": 17.9, "Br": 41.2}}, "structure": {"cell": {"a": 4.425, "c": 29.529}, "sites": [["Ra", "6c", 0, 0, 0.2491], ["Cu", "3a", 0, 0, 0], ["O", "6c", 0, 0, 0.0604], ["Br", "3b", 0, 0, 0.5]], "relaxed_in": "r²SCAN+rVV10", "starting_structure": "a guess, made by putting other elements into another crystal's structure, with its cell estimated from like compounds, by learned potentials and a fit to DFT's volumes"}, "ground_state": {"method": "r²SCAN+rVV10", "program": "our DFT code", "energy_above_hull_meV_per_atom": 0, "magnetic_order": "none"}, "run_times": {"this_property": ["Our DFT code, r²SCAN+rVV10 single point with Bader charges (6 atoms, 338 k-points): 19 s on 4 vCPUs (AMD EPYC)."]}}